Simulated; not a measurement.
{"title": "S dissolved in Ta₄N₅, between its sites and at its vacancies", "series": ["Light impurities in Ta₄N₅, at N vacancies", "Light impurities in Ta₄N₅, at Ta vacancies", "Light impurities in Ta₄N₅, between the sites", "S in conducting nitrides, at vacancies", "S in conducting nitrides, between the sites"], "method": "Plane-wave PAW DFT in VASP 6.6.1, in a neutral periodic cell of the ideal crystal, of fixed size, with no spin–orbit coupling. The supercells have no spin, though PBEsol tested the guest's main structures for a moment. The learned potentials PET-MAD-S 1.6 and PET-OMat-S 1.0 proposed structures and shaped the optimiser's steps, and give none of the values. r²SCAN relaxed them with quicker settings: a coarse 2×2×2 k-mesh, a smearing of 0.2 eV, a cutoff of 400 eV, and softer PAW datasets, some with fewer semicore shells. Those also gave the guest's force constants, by central differences with the host held still. Its final energies are single points at 500 eV, with the recommended or harder datasets, on a 5×5×5 mesh in the coarse mesh's density (Harris's energy), extrapolated from a smearing of 0.1 eV to none. For those each structure was given any symmetry that it had within 0.1 Å, and stretched to those datasets' lattice, which was relaxed at 800 eV. r²SCAN+rVV10, PBEsol and RPBE gave single points at those structures on the coarse mesh, stretched to each one's own lattice (for r²SCAN+rVV10 only to first order, by the pressure), and take r²SCAN's correction for the mesh and its force constants. Each relaxed its own gases and elements.", "search": "Each potential relaxed the guest from starts all over the crystal and within 2.8 Å of each vacancy, and shook the lowest forms. Forms with a neighbour of another element in the vacancy, and the guest at that neighbour's site, were also sought. r²SCAN screened the unlike low ones by single points, and relaxed the likeliest. A lower form can be missed, and the guest meets no other defect or guest. Twenty random cases were searched again, harder and from another seed but with the same potentials. They gave no lower interstitial, and one trap that was 0.04 eV lower. ", "definitions": "A solution energy is that of putting one guest atom in the crystal, in the lowest form found, and is positive where that costs energy. It's static unless it has the zero-point energies, of the guest and the gas alone. At a vacancy the guest may take the empty site or lie beside it, and the removed atom joins its own pure element (N₂ gas; body-centred cubic Ta), so those energies are lower in a crystal that is poor in that element, and the sites are not for one equilibrium. A binding energy is that gained when an interstitial guest meets a vacancy that is already there. A solubility is the guests per host atom in equilibrium with 1 bar of each named gas, for an ideal gas and guests that don't meet. Above about −2 it only says how far the guest's activity must fall for the solution to be dilute, and any compound that the guest forms with the host would cap it. Values at a temperature count the guest's own harmonic vibrations and its equivalent places, but not the host's vibrations, expansion, melting or changes of phase, which can be worth a decade or two. A relaxation volume is the defect's swelling of the crystal at a fixed shape: the rise in the cell's pressure times its volume, over the bulk modulus for an even scaling of the perfect crystal. A free crystal's can differ much where the crystal is anisotropic or its atoms shift under pressure, and a small one even in sign. The strain energy is roughly what the even swelling would release, and hasn't been taken off.", "known_errors": "We found no sound measurement for this sort of guest and host, so these values are unchecked. In tests, a still finer mesh moved solution and binding energies by up to 0.07 eV (6%) in eight cases, harder datasets at 600 eV by up to 0.04 eV (1%) in six, and a self-consistent density moved five solution energies by up to 0.03 eV (1%). Seventeen metals' vacancies were within 3% of a second program's. The fine mesh's own correction can be 0.6 eV (20 to 60%), so the other methods, which borrow it, aren't wholly independent. The cell's size wasn't tested. Relaxation volumes come from the coarse mesh, and were up to 12% off for five interstitials, and probably about 20% for copper's vacancy, though one doubtful test gave 50%.", "doubts": ["Some of these results are doubtful; see the notes after them."], "host": {"name": "Ta₄N₅", "structure": "rock salt with ordered vacancies on a fifth of the metal sites", "space_group": "I4/m (87)", "r²SCAN lattice constants, Å": [6.871, 6.871, 4.273], "r²SCAN bulk modulus, under a uniform stretch with no relaxation, GPa": 336, "supercell": "135 sites, about 13 Å or more from their images", "formation energy, eV per atom": {"r²SCAN": -1.24, "r²SCAN+rVV10": -1.31, "PBEsol": -1.26, "RPBE": -0.89}, "r²SCAN mean Bader charges, e": {"Ta": 2.13, "N": -1.7}}, "forms": {"as an interstitial": {"solution energy, eV": {"from S₂ gas": {"static": {"r²SCAN": 3.43, "r²SCAN+rVV10": 3.13, "PBEsol": 3.24, "RPBE": 3.87}, "with zero-point energies": {"r²SCAN": 3.48, "r²SCAN+rVV10": 3.19, "PBEsol": 3.29, "RPBE": 3.92}}, "from H₂S, leaving H₂": {"static": {"r²SCAN": 4.24, "r²SCAN+rVV10": 3.95, "PBEsol": 4.2, "RPBE": 4.64}, "with zero-point energies": {"r²SCAN": 4.18, "r²SCAN+rVV10": 3.89, "PBEsol": 4.15, "RPBE": 4.58}}}, "agreement": "r²SCAN, r²SCAN+rVV10, PBEsol and RPBE put the static solution energy from S₂ gas from 3.13 to 3.87 eV, a spread of 22% of r²SCAN's value.", "log₁₀ of the solubility in this form": {"under S₂": {"100 °C": {"r²SCAN": -52.7, "r²SCAN+rVV10": -48.8, "PBEsol": -50.2, "RPBE": -58.7}, "400 °C": {"r²SCAN": -31.9, "r²SCAN+rVV10": -29.7, "PBEsol": -30.5, "RPBE": -35.2}, "800 °C": {"r²SCAN": -22.1, "r²SCAN+rVV10": -20.8, "PBEsol": -21.3, "RPBE": -24.2}}, "under H₂S and H₂": {"100 °C": {"r²SCAN": -60.6, "r²SCAN+rVV10": -56.7, "PBEsol": -60.1, "RPBE": -66.0}, "400 °C": {"r²SCAN": -35.2, "r²SCAN+rVV10": -33.0, "PBEsol": -34.9, "RPBE": -38.2}, "800 °C": {"r²SCAN": -23.3, "r²SCAN+rVV10": -21.9, "PBEsol": -23.1, "RPBE": -25.2}}}, "r²SCAN's lowest form": {"form": "The guest lies 1.37 Å from the nearest site, which is one of N. Site with no atom of its own within 0.7 Å: N (1.4 Å from the guest). An atom of N (2.3 Å from the guest) lies off the sites, or shares one.", "guest's nearest atoms' distances, Å": {"N": [2.35, 2.5, 2.5, 2.5, 2.5, 2.92], "Ta": [2.43, 2.43, 2.43, 2.43]}, "guest's Bader charge, e": -0.74, "guest's Bader volume, Å³": 14.2, "quanta of the guest's vibrations, meV": [49, 49, 56], "relaxation volume, Å³": 9.0, "strain energy of the fixed cell, eV": 0.06, "atoms around the guest (x y z from it, Å)": "N 0.00 0.00 2.35; Ta -0.70 -1.85 1.41; Ta -1.85 0.70 1.41; Ta 1.85 -0.70 1.41; Ta 0.70 1.85 1.41; N -2.27 0.69 -0.79; N -0.69 -2.27 -0.79; N 0.69 2.27 -0.79; N 2.27 -0.69 -0.79; N 0.00 0.00 -2.92; Ta -2.79 -1.53 -0.80; Ta -1.53 2.79 -0.80; Ta 1.53 -2.79 -0.80; Ta 2.79 1.53 -0.80; N 1.28 -2.78 1.35; N -1.28 2.78 1.35; N 2.78 1.28 1.35; N -2.78 -1.28 1.35"}}, "at the N vacancy": {"site": "N has 2 kinds of site, and its lowest vacancy found is on the Wyckoff site 8h alone, and on the site 2b with the guest, so the binding energy includes that move.", "lone vacancy's formation energy, eV": {"r²SCAN": 2.77, "r²SCAN+rVV10": 2.97, "PBEsol": 2.93, "RPBE": 2.14}, "solution energy, with the making of the vacancy, eV": {"from S₂ gas": {"static": {"r²SCAN": 2.11, "r²SCAN+rVV10": 2.12, "PBEsol": 2.27, "RPBE": 2.07}, "with zero-point energies": {"r²SCAN": 2.15, "r²SCAN+rVV10": 2.16, "PBEsol": 2.31, "RPBE": 2.11}}, "from H₂S, leaving H₂": {"static": {"r²SCAN": 2.93, "r²SCAN+rVV10": 2.93, "PBEsol": 3.23, "RPBE": 2.84}, "with zero-point energies": {"r²SCAN": 2.86, "r²SCAN+rVV10": 2.86, "PBEsol": 3.16, "RPBE": 2.77}}}, "binding energy, eV": {"static": {"r²SCAN": 4.09, "r²SCAN+rVV10": 3.98, "PBEsol": 3.9, "RPBE": 3.94}, "with zero-point energies": {"r²SCAN": 4.1, "r²SCAN+rVV10": 4.0, "PBEsol": 3.91, "RPBE": 3.96}}, "agreement": "r²SCAN, r²SCAN+rVV10, PBEsol and RPBE put the static binding energy from 3.90 to 4.09 eV, a spread of 5% of r²SCAN's value.", "log₁₀ of the vacancies per host atom that would trap half of the guests": {"100 °C": {"r²SCAN": -55.4, "r²SCAN+rVV10": -54.0, "PBEsol": -52.9, "RPBE": -53.5}, "400 °C": {"r²SCAN": -30.8, "r²SCAN+rVV10": -30.0, "PBEsol": -29.4, "RPBE": -29.7}, "800 °C": {"r²SCAN": -19.4, "r²SCAN+rVV10": -18.9, "PBEsol": -18.5, "RPBE": -18.7}}, "in r²SCAN": {"form": "The guest is on a site of N, 0.0 Å from its centre.", "guest's nearest atoms' distances, Å": {"Ta": [2.42, 2.42, 2.42, 2.42], "N": [3.06, 3.06, 3.06, 3.06, 3.09, 3.09, 3.09, 3.09, 3.09, 3.09, 3.09, 3.09]}, "guest's Bader charge, e": -1.13, "guest's Bader volume, Å³": 19.1, "quanta of the guest's vibrations, meV": [16, 55, 55], "relaxation volume, Å³": 12.4, "strain energy of the fixed cell, eV": 0.11, "atoms around the guest (x y z from it, Å)": "Ta 2.25 -0.90 0.00; Ta 0.90 2.25 0.00; Ta -0.90 -2.25 0.00; Ta -2.25 0.90 0.00; N 1.27 -2.78 0.00; N -1.27 2.78 0.00; N 2.78 1.27 0.00; N -2.78 -1.27 0.00; N -2.15 0.63 -2.12; N -0.63 -2.15 -2.12; N 0.63 2.15 -2.12; N 2.15 -0.63 -2.12; N -2.15 0.63 2.12; N -0.63 -2.15 2.12; N 0.63 2.15 2.12; N 2.15 -0.63 2.12"}}, "at the Ta vacancy": {"lone vacancy's formation energy, eV": {"r²SCAN": 1.9, "r²SCAN+rVV10": 2.14, "PBEsol": 3.01, "RPBE": 1.86}, "solution energy, with the making of the vacancy, eV": {"from S₂ gas": {"static": {"r²SCAN": 4.87, "r²SCAN+rVV10": 4.85, "PBEsol": 5.3, "RPBE": 5.02}, "with zero-point energies": {"r²SCAN": 4.92, "r²SCAN+rVV10": 4.9, "PBEsol": 5.35, "RPBE": 5.07}}, "from H₂S, leaving H₂": {"static": {"r²SCAN": 5.69, "r²SCAN+rVV10": 5.67, "PBEsol": 6.27, "RPBE": 5.79}, "with zero-point energies": {"r²SCAN": 5.63, "r²SCAN+rVV10": 5.6, "PBEsol": 6.21, "RPBE": 5.73}}}, "binding energy, eV": {"static": {"r²SCAN": 0.46, "r²SCAN+rVV10": 0.43, "PBEsol": 0.94, "RPBE": 0.71}, "with zero-point energies": {"r²SCAN": 0.46, "r²SCAN+rVV10": 0.43, "PBEsol": 0.95, "RPBE": 0.71}}, "agreement": "r²SCAN, r²SCAN+rVV10, PBEsol and RPBE put the static binding energy from 0.43 to 0.94 eV, a spread of 111% of r²SCAN's value.", "log₁₀ of the vacancies per host atom that would trap half of the guests": {"100 °C": {"r²SCAN": -6.9, "r²SCAN+rVV10": -6.5, "PBEsol": -13.5, "RPBE": -10.3}, "400 °C": {"r²SCAN": -4.1, "r²SCAN+rVV10": -3.9, "PBEsol": -7.8, "RPBE": -6.0}, "800 °C": {"r²SCAN": -2.8, "r²SCAN+rVV10": -2.7, "PBEsol": -5.1, "RPBE": -4.1}}, "in r²SCAN": {"form": "The guest lies 0.9 Å from the nearest site, which is one of Ta. Site with no atom of its own within 0.7 Å: Ta (0.9 Å from the guest).", "guest's nearest atoms' distances, Å": {"N": [1.63]}, "guest's Bader charge, e": 0.26, "guest's Bader volume, Å³": 13.6, "quanta of the guest's vibrations, meV": [39, 50, 62], "relaxation volume, Å³": 8.5, "strain energy of the fixed cell, eV": 0.05, "atoms around the guest (x y z from it, Å)": "N 1.12 1.19 0.00; N -2.22 -0.37 0.00; Ta -1.27 1.92 0.00; N 0.25 -1.20 -2.32; N 0.25 -1.20 2.32; Ta -1.76 -0.44 -1.96; Ta -1.76 -0.44 1.96; N 2.26 -1.77 0.00; N -1.23 1.70 -2.13; N -1.23 1.70 2.13; Ta 3.00 0.17 0.00; N -0.45 -3.08 0.00"}}}, "notes_on_the_results": {"doubts": ["This crystal has empty places, and in the lowest interstitial at least one of its atoms has left its own site, which may take a high barrier. By the quicker settings, the guest in the undisturbed crystal lies about 0.6 eV higher, and would have a higher solution energy, a stronger binding to vacancies and perhaps a lower barrier, by up to that much."]}, "run_times": ["a perfect crystal, relaxed in r²SCAN in VASP, 3 runs (1 to 9 atoms): 60 to 4,619 s each on 32 vCPUs (AMD EPYC).", "a perfect crystal, relaxed in PBEsol in VASP, 2 runs (1 to 9 atoms): 65 to 3,890 s each on 32 vCPUs (AMD EPYC, Intel Xeon).", "a perfect crystal, relaxed in RPBE in VASP, 2 runs (1 to 9 atoms): 53 to 4,510 s each on 32 vCPUs (AMD EPYC).", "a perfect crystal, relaxed in r²SCAN+rVV10 in VASP, 2 runs (1 to 9 atoms): 73 to 2,811 s each on 32 vCPUs (AMD EPYC).", "a reference gas, relaxed in r²SCAN in VASP, with its vibrations, 4 runs (2 to 3 atoms): 197 to 384 s each on 16 vCPUs (AMD EPYC).", "a reference gas, relaxed in PBEsol in VASP, with its vibrations, 4 runs (2 to 3 atoms): 131 to 232 s each on 16 vCPUs (AMD EPYC).", "a reference gas, relaxed in RPBE in VASP, with its vibrations, 4 runs (2 to 3 atoms): 90 to 222 s each on 16 vCPUs (AMD EPYC, Intel Xeon).", "a reference gas, relaxed in r²SCAN+rVV10 in VASP, with its vibrations, 4 runs (2 to 3 atoms): 550 to 1,448 s each on 16 vCPUs (AMD EPYC, Intel Xeon).", "single points in r²SCAN and r²SCAN+rVV10 in VASP, with Bader charges by critic2, and r²SCAN's levels on the fine mesh, 11 runs (134 to 136 atoms): 3,514 to 13,202 s each on 32 vCPUs (AMD EPYC, Intel Xeon).", "a PBEsol single point in VASP, on the coarse mesh, 11 runs (134 to 136 atoms): 765 to 1,899 s each on 16 vCPUs (AMD EPYC, Intel Xeon).", "a RPBE single point in VASP, on the coarse mesh, 11 runs (134 to 136 atoms): 1,011 to 2,355 s each on 16 vCPUs (AMD EPYC, Intel Xeon).", "a search for forms and paths with the learned potential PET-MAD-S 1.6, which only proposes structures (136 atoms): 4,499 s on 8 vCPUs (AMD EPYC).", "a search for forms and paths with the learned potential PET-OMat-S 1.0, which only proposes structures (136 atoms): 2,674 s on 8 vCPUs (AMD EPYC).", "the choice of the next runs, with any further paths from the learned potential PET-MAD-S 1.6, 13 runs: 3 to 648 s each on 4 vCPUs (AMD EPYC, Intel Xeon).", "a r²SCAN single point in VASP, to screen a proposed structure, 97 runs (134 to 136 atoms): 564 to 2,062 s each on 16 vCPUs (AMD EPYC, Intel Xeon).", "a r²SCAN relaxation in VASP, with the guest's force constants, 8 runs (135 to 136 atoms): 2,617 to 9,027 s each on 32 vCPUs (AMD EPYC).", "a r²SCAN search for a saddle in VASP, with the guest's force constants and a descent to its ends, 10 runs (136 atoms): 5,767 to 26,397 s each on 32 vCPUs (AMD EPYC, Intel Xeon).", "PBEsol single points in VASP, with and without spin, 4 runs (135 to 136 atoms): 2,244 to 3,103 s each on 16 vCPUs (AMD EPYC, Intel Xeon).", "a search for single sites' forms with the learned potential PET-MAD-S 1.6, which only proposes structures, 2 runs (134 atoms): 844 to 1,508 s each on 4 vCPUs (AMD EPYC).", "a search for single sites' forms with the learned potential PET-OMat-S 1.0, which only proposes structures, 2 runs (134 atoms): 623 to 986 s each on 4 vCPUs (AMD EPYC).", "a r²SCAN relaxation in VASP, 3 runs (134 atoms): 2,494 to 3,855 s each on 32 vCPUs (AMD EPYC, Intel Xeon).", "a search for the guest's forms at a vacancy with the learned potential PET-MAD-S 1.6, which only proposes structures, 4 runs (135 atoms): 394 to 1,071 s each on 8 vCPUs (AMD EPYC, Intel Xeon).", "a search for the guest's forms at a vacancy with the learned potential PET-OMat-S 1.0, which only proposes structures, 2 runs (135 atoms): 125 to 299 s each on 8 vCPUs (AMD EPYC, Intel Xeon)."]}